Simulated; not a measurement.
{"material": "P2₁3 FeSi(100) on Fm-3m GeTe(100)", "family": "junctions of semiconductors and insulators", "design": {"substrate": "GeTe Fm-3m", "film": "FeSi", "fit": 1}, "method": "One abrupt interface between two stoichiometric slabs in vacuum, at 0 K, with the film strained to the substrate. Indices are on the axes of each space group's standard setting. Each crystal was relaxed beforehand in r²SCAN+rVV10 in VASP. The learned potential PET-MAD ranked its faces and endings, and with D3 chose the arrangement, and but for magnetic metals and some other magnets set the film's thinning and inner displacements and each slab's far face, which DFT holds as they are. r²SCAN+rVV10 in our DFT code (PAW, 480 eV, dipole correction) relaxed up to 6 Å on each side of the interface, and the same atoms of each slab alone, for up to three pairs of endings. The values are those of the pair with the highest work of separation less the cost of its two cuts, which is the potential's less what the bare slabs gain in DFT. Band edges are those of the unstrained bulk crystals in HSE06, plus any spin–orbit shift from r²SCAN in VASP, lined up by the atoms' potentials in each slab's middle, and followed to the interface along any field there.", "check_against_measurements": {"summary": "The valence offsets were compared with published measurements on 103 pairs, whatever face was measured, and the conduction offsets on 40, many of them derived from measured gaps. They were 0.91 and 0.93 eV off (root mean square). Half of the valence offsets were within 0.38 eV, but 19 missed by over 1 eV, and the worst by 3.9 eV. Sorted afterwards, those with a face that is said to be made neutral by a partly filled plane, or with a warning of a field, did no better than predicting no change, and those with a gap of over 6 eV were about 1.2 eV off. The work and the dipole are unchecked. About a fifth of the library was added after this comparison: most of its magnets, ordered alloys and semimetals, every crystal of over 24 atoms, and those with Pr, Nd or a noble gas.", "properties": {"valence offset": {"bar": "missed, with a mean error in a change of 0.92 eV, against a bar of 0.35 and 1.76 for predicting no change", "least_change_taken_as_resolved": "0.95 eV"}, "conduction offset": {"bar": "missed, with a mean error in a change of 0.70 eV, against a bar of 0.35 and 1.42 for predicting no change", "least_change_taken_as_resolved": "0.95 eV"}}}, "known_limit": "Our DFT code often warns that a k-mesh, which is shifted off Γ, lacks the crystal's symmetry. For 107 bulk crystals with that warning, the HSE06 gaps were within 0.1 eV of VASP's. Its effect on the slabs is untested.", "warnings": ["Spin–orbit coupling may close or invert GeTe's gap, which these edges don't allow for, so they may be out by a few tenths of an eV.", "FeSi is taken to have no magnetic order, and so has no spin here, whether or not r²SCAN would give it a moment.", "Nothing tests how far the two crystals would react in time, or whether this interface could be grown. Other faces, endings or oxygen contents can give very different values."], "caution": "Some of these results are doubtful; see the notes after them.", "substrate": {"formula": "GeTe", "space_group": "Fm-3m", "lattice_lengths_A": [5.945, 5.945, 5.945], "face": "(100)", "cells_in_the_ending": 1, "outer_planes_before_relaxing": "GeTe, GeTe at 3.0 Å", "on_the_relaxed_bare_face": "each element's outermost atom lies at a depth of 0.0 Å for Te and 0.2 Å for Ge", "hse06_gap_eV": 0.28, "r2scan_rvv10_gap_without_spin_orbit_coupling_eV": 0.12, "spin_orbit_coupling_included": true, "bare_ionisation_energy_eV": 4.28, "bare_electron_affinity_eV": 3.99}, "film": {"formula": "FeSi", "space_group": "P2_13", "lattice_lengths_A": [4.399, 4.399, 4.399], "face": "(100)", "cells_in_the_ending": 1, "outer_planes_before_relaxing": "FeSi, FeSi at 0.9 Å, FeSi at 2.2 Å", "on_the_relaxed_bare_face": "each element's outermost atom lies at a depth of 0.0 Å for Si and 0.1 Å for Fe", "note": "The lattice lengths are the unstrained crystal's, and the bare levels the strained film's.", "hse06_gap_eV": 1.46, "r2scan_rvv10_gap_without_spin_orbit_coupling_eV": 0.33, "spin_orbit_coupling_included": false, "bare_ionisation_energy_eV": 5.31, "bare_electron_affinity_eV": 3.85}, "fit": "1 cell of FeSi(100) on 1 of GeTe(100), with [001] along [011], in 17.7 Å² and 60 atoms; the film is strained by −4.4% and −4.4% in the plane and +4.3% along its normal", "values": {"valence_offset_eV": -0.88, "conduction_offset_eV": 0.29, "work_of_separation_J_per_m2": 2.12, "shortest_distance_across_A": 2.43, "interface_dipole_eV": 0.15, "alignment": "straddling (type I), with the lower conduction edge in GeTe and the higher valence edge in GeTe"}, "standard_errors": {"valence_offset_eV": 0.2, "conduction_offset_eV": 0.2, "interface_dipole_eV": 0.2}, "definitions": {"valence_offset_eV": "The film's valence edge less the substrate's.", "conduction_offset_eV": "The film's conduction edge less the substrate's.", "work_of_separation_J_per_m2": "The energy to part the interface into two relaxed slabs, with the film still strained.", "shortest_distance_across_A": "The shortest distance between an atom of the substrate and one of the film.", "interface_dipole_eV": "How far joining raises the film's levels against the substrate's, from where a common vacuum level puts them.", "standard_errors": "Rough allowances for tied endings, a field in a slab, charge in r²SCAN's bands or a semimetal's gap on the k-mesh. They aren't statistical, and leave out the method's own error."}, "search": ["the learned potential PET-MAD, with D3's dispersion, relaxed 32 placings, and has a work of separation of 2.33 J/m² for this one", "GeTe ends, before relaxing and in one cell of its face, in GeTe, GeTe at 3.0 Å", "FeSi ends, before relaxing and in one cell of its face, in FeSi, FeSi at 0.9 Å, FeSi at 2.2 Å", "FeSi is chiral, and the search may have laid it in either hand"], "other_endings": [], "bonding": "shortest distance across 2.43 Å (Fe–Ge, the film's atom first); contacts within 1.17 times their covalent radii and 0.7 Å of both atoms' shortest: Fe–Ge 11.3 per nm² at 2.43–2.53 Å, Fe–Te 5.7 per nm² at 2.54 Å, Si–Ge 5.7 per nm² at 2.63 Å, Si–Te 5.7 per nm² at 2.88 Å", "structure": {"cell_A": [[4.204, 0.0, 0.0], [0.0, 4.204, 0.0], [0.0, 0.0, 60.48]], "symbols": "Ge Te Ge Te Ge Te Ge Te Ge Te Ge Te Ge Te Ge Te Fe Si Si Fe Fe Si Si Fe Fe Si Si Fe Fe Si Si Fe Fe Si Si Fe Fe Si Si Fe Fe Si Si Fe Fe Si Si Fe Fe Si Si Fe Fe Si Si Fe Fe Si Si Fe", "substrate_atoms": 16, "positions_from_the_learned_potential_A": [[2.1, 2.27, 6.99], [0.0, 4.08, 6.82], [4.2, 0.09, 9.65], [2.1, 2.0, 9.77], [2.1, 2.1, 12.79], [0.0, 0.0, 12.79], [0.0, 0.0, 15.76], [2.1, 2.1, 15.76], [2.1, 2.1, 18.74], [0.0, 0.0, 18.74], [0.0, 0.0, 21.71], [2.1, 2.1, 21.71], [1.86, 2.14, 24.6], [0.04, 4.2, 24.61], [0.75, 0.06, 28.37], [2.65, 1.89, 27.54], [0.67, 0.46, 53.62], [4.02, 2.55, 53.66], [2.76, 0.36, 52.92], [1.9, 2.51, 52.68], [3.97, 1.63, 51.45], [0.63, 3.8, 51.39], [1.92, 1.69, 50.54], [2.79, 3.72, 50.44], [0.68, 0.44, 49.2], [4.03, 2.47, 49.08], [2.73, 0.37, 48.29], [1.86, 2.54, 48.17], [3.96, 1.6, 46.91], [0.63, 3.78, 46.79], [1.92, 1.68, 45.99], [2.79, 3.71, 45.87], [0.68, 0.44, 44.62], [4.02, 2.47, 44.5], [2.73, 0.37, 43.7], [1.86, 2.54, 43.58], [3.96, 1.6, 42.33], [0.63, 3.78, 42.21], [1.92, 1.68, 41.41], [2.79, 3.71, 41.28], [0.68, 0.44, 40.03], [4.02, 2.47, 39.91], [2.73, 0.37, 39.11], [1.86, 2.54, 38.99], [3.96, 1.6, 37.74], [0.63, 3.78, 37.62], [1.92, 1.68, 36.82], [2.79, 3.71, 36.7], [0.68, 0.44, 35.45], [4.02, 2.47, 35.33], [2.73, 0.37, 34.53], [1.87, 2.54, 34.43], [3.97, 1.61, 33.17], [0.63, 3.78, 33.06], [1.91, 1.69, 32.25], [2.78, 3.71, 32.17], [0.65, 0.44, 30.9], [4.02, 2.49, 30.72], [2.78, 0.49, 30.05], [1.9, 2.63, 29.83]], "relaxed_positions_A": [[2.1, 2.27, 6.99], [0.0, 4.08, 6.82], [4.2, 0.09, 9.65], [2.1, 2.0, 9.77], [2.1, 2.1, 12.79], [0.0, 0.0, 12.79], [0.0, 0.0, 15.76], [2.1, 2.1, 15.76], [2.1, 2.1, 18.74], [0.0, 0.0, 18.74], [0.0, 0.0, 21.71], [2.1, 2.1, 21.71], [1.88, 2.15, 24.53], [-0.01, 4.19, 24.61], [0.76, 0.05, 28.45], [2.66, 1.85, 27.57], [0.66, 0.48, 53.65], [4.01, 2.57, 53.7], [2.76, 0.38, 52.96], [1.89, 2.52, 52.71], [3.96, 1.65, 51.48], [0.62, 3.82, 51.43], [1.92, 1.71, 50.57], [2.78, 3.74, 50.47], [0.68, 0.45, 49.24], [4.02, 2.49, 49.11], [2.72, 0.38, 48.32], [1.86, 2.56, 48.2], [3.95, 1.62, 46.95], [0.62, 3.8, 46.83], [1.91, 1.7, 46.03], [2.78, 3.72, 45.91], [0.68, 0.46, 44.66], [4.02, 2.49, 44.53], [2.72, 0.38, 43.74], [1.86, 2.56, 43.62], [3.95, 1.62, 42.36], [0.62, 3.8, 42.24], [1.91, 1.7, 41.44], [2.78, 3.72, 41.32], [0.68, 0.46, 40.07], [4.02, 2.49, 39.95], [2.72, 0.38, 39.15], [1.86, 2.56, 39.03], [3.95, 1.62, 37.78], [0.62, 3.8, 37.66], [1.91, 1.7, 36.86], [2.78, 3.72, 36.73], [0.68, 0.46, 35.48], [4.02, 2.49, 35.36], [2.72, 0.38, 34.56], [1.86, 2.56, 34.46], [3.96, 1.62, 33.22], [0.62, 3.8, 33.11], [1.92, 1.7, 32.28], [2.78, 3.72, 32.22], [0.64, 0.46, 30.94], [4.01, 2.51, 30.77], [2.76, 0.49, 30.11], [1.89, 2.63, 29.86]], "largest_force_eV_per_A": 0.035}, "notes_on_the_results": {"warnings": ["Alone, the slab of FeSi has states deep in its gap, as a face that isn't fully reconstructed does. Its bare levels, the dipole and the work may therefore be far from a real surface's, and so may the line-up where the crystals hardly bond.", "In r²SCAN's narrower gaps the two crystals' bands overlap, so charge that passes between them may make the offsets too small."]}, "run_times": ["structure search with the learned potential PET-MAD and D3 (60 atoms): 130 s on 16 vCPUs (AMD EPYC).", "r²SCAN+rVV10 potentials and edges of a bulk crystal in our DFT code, 2 runs (2 to 8 atoms): 3 to 6 s each on 16 vCPUs (AMD EPYC).", "HSE06 band edges of a bulk crystal in our DFT code, 2 runs (2 to 8 atoms): 5 to 10 s each on 16 vCPUs (AMD EPYC).", "r²SCAN+rVV10 relaxation of a slab in our DFT code, 3 runs (16 to 60 atoms): 42 to 135 s each on 16 vCPUs (AMD EPYC, Intel Xeon).", "r²SCAN+rVV10 single point of a slab in our DFT code, 3 runs (16 to 60 atoms): 11 to 140 s each on 16 vCPUs (AMD EPYC)."]}